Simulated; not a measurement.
{"property": "how strain changes a point defect's energies", "host": "monoclinic HfO2", "formula": "HfO2", "defect": "Lu on a site of Hf", "symbol": "Lu_Hf", "method": "Plane-wave PAW DFT, in a supercell of 144 sites with one k-point away from Γ, Gaussian smearing of 0.01 eV and no symmetry, at 0 K and without vibrations, dispersion or spin–orbit coupling. Each charge starts from its own lowest site, structure and spin, which a search of many sites, rebonded shapes and random moves had found in r²SCAN and HSE06, without strain and with an older build. HSE06 relaxed the atoms to 0.005 eV/Å without strain, and to 0.01 at each strain of the series. DD-r²SCAN and r²SCAN each moved the atoms again, without strain. Each method has its own lattice and elastic constants, and its cutoff's middle is 510 eV in HSE06, 570 eV in DD-r²SCAN and 570 eV in r²SCAN. DD-r²SCAN is a dielectric-dependent global hybrid on r²SCAN, whose 22.0% of exact exchange is the inverse of r²SCAN's optical permittivity. Each relaxed cell was searched for lower electronic states. A strained one starts from the unstrained structure and magnetic order, so another form may come lower under strain. Dipoles come from the stress less the perfect supercell's, averaged over the defect's own symmetry. Charged formation energies have Kumagai and Oba's correction, with r²SCAN's static permittivity and its slope in the strain. Their dipoles take the band edge's own slope, in place of the program's estimated offset.", "known_error": "Against measurements, and as a share of their mean size, HSE06 missed the volumes of 12 dopants in Si, Ge, GaAs and diamond by 20% on average, the pressure shifts of 16 levels in Si, Ge, GaAs and InP by 19%, and the traceless dipoles of 6 defects in Si and diamond by 26%, with every clear sign right. Most of those levels' shifts are largely the band's own. No other host was checked, and so no oxide or nitride.", "definitions": "Strain and stress are positive in tension. The conventional cell's a lies along x and its b in the plane of x and y, and tensors are listed as xx, yy, zz, yz, xz and xy. The elastic dipole is minus the formation energy's slope in the strain, with the atoms' chemical potentials fixed. The relaxation volume is that energy's slope in the pressure, where 1 Å³ is 6.24 meV/GPa. It's the crystal's change of volume at a fixed number of sites. An atom's listed neighbours are only its nearest, and may leave out bonds that are over about a tenth longer. A charged defect's values depend on where its electrons go, and have the Fermi level tied to the valence band's top unless they name the conduction band. Where a strain splits either edge, dipoles and slopes take its mean, while the series takes the highest valence state and the lowest conduction one. Under biaxial strain the crystal is a film on the named plane with a free face, and under uniaxial stress a bar along the named direction with free sides, both by linear elasticity. The values hold only for the printed form and its copies under the host's symmetry. Any form on an unlike site or along an unlike bond wasn't strained, though it can lie close in energy and have slopes of the other sign.", "notes": ["By the search it can also take the charge 0 and +1, at which it wasn't strained."], "host_crystal": {"space_group": "P2_1/c", "a_b_c_Å": {"HSE06": [5.127, 5.174, 5.302], "DD-r²SCAN": [5.102, 5.164, 5.274], "r²SCAN": [5.113, 5.182, 5.295]}, "β_in_HSE06_degrees": 99.6, "volume_per_atom_Å3": {"HSE06": 11.56, "DD-r²SCAN": 11.42, "r²SCAN": 11.53}, "bulk_modulus_GPa": {"HSE06": 209, "DD-r²SCAN": 202, "r²SCAN": 195}, "elastic_constants_in_HSE06_GPa": {"C11": 358, "C12": 180, "C13": 107, "C15": 45, "C22": 421, "C23": 174, "C25": -9, "C33": 305, "C35": 2, "C44": 97, "C46": -11, "C55": 101, "C66": 141}, "band_gap_eV": {"HSE06": 5.72, "DD-r²SCAN": 6.59, "r²SCAN": 4.59}, "gap_under_pressure_meV_per_GPa": {"HSE06": 0.4, "DD-r²SCAN": 7.8, "r²SCAN": 5.4}, "dipole_to_add_per_unit_charge_for_the_conduction_band_in_HSE06_eV": [0.9, 1.7, -2.1, 0.0, -2.7, 0.0]}, "states": [{"charge": -1, "net_spin_μB": 0, "structure_in_HSE06": {"point_group_within_0.1_Å": "1", "in_words": "One Lu has 7 O at 2.14 to 2.33 Å, and lies on a site of Hf, which in the perfect crystal has 7 neighbours at a mean 2.15 Å.", "nearest_atoms_Å": ["Lu 0.00 0.00 0.00", "O 1.21 -1.60 -0.76", "O 1.81 1.10 0.33", "O -0.70 1.51 -1.48", "O 0.78 -0.71 1.97", "O -1.64 -1.18 1.04", "O -1.15 1.58 1.23", "O -1.17 -1.11 -1.69"]}, "Bader_charges_and_volumes_in_HSE06": "Lu +2.23 e and 11.2 Å³; the perfect host's Hf +2.77 e and 9.8 Å³; the perfect host's O -1.39 e and 12.5 Å³", "elastic_dipole_eV": {"HSE06": [10.0, 6.8, 4.4, 0.0, 0.2, -1.2], "DD-r²SCAN": [10.5, 6.8, 5.2, 0.1, 0.1, -1.2], "r²SCAN": [9.7, 6.3, 4.6, 0.0, 0.1, -1.1]}, "relaxation_volume_Å3": {"HSE06": 5.3, "DD-r²SCAN": 6.0, "r²SCAN": 5.6}, "relaxation_volume_with_the_Fermi_level_at_the_conduction_band_Å3": {"HSE06": 5.3, "DD-r²SCAN": 4.7, "r²SCAN": 4.7}, "slopes_of_the_formation_energy": {"meV_per_%_of_biaxial_strain": {"(0 0 1)": {"HSE06": -128, "DD-r²SCAN": -123, "r²SCAN": -115}}, "meV_per_%_of_strain_under_uniaxial_stress": {"[1 0 0]": {"HSE06": -68, "DD-r²SCAN": -74, "r²SCAN": -68}}}}], "agreement_of_the_methods": "Each of the defect's volumes and slopes has 3 methods. Of the 4 that aren't close to zero, they agree on every sign, and their range is a median 10% of the largest size.", "series_in_HSE06": {"hydrostatic_pressure": {"volume_change_%": [-1.5, 0.0, 1.5], "pressure_GPa": [3.05, 0.0, -3.16], "band_gap_eV": [5.732, 5.718, 5.723], "charge_-1": {"change_in_formation_energy_meV": [111, 0, -101], "mean_distance_from_Lu_to_its_7_nearest_O_Å": [2.227, 2.237, 2.249]}}, "biaxial_strain_on_(0 0 1)": {"strain_%": [-2.0, -1.0, 0.0, 1.0, 2.0], "stress_GPa": [-8.91, -4.41, 0.0, 4.24, 8.28], "volume_change_per_unit_strain": 1.08, "band_gap_eV": [5.882, 5.782, 5.718, 5.67, 5.63], "rise_of_the_valence_top_beyond_its_mean_slope_meV": [-37, -8, 0, -7, -28], "charge_-1": {"change_in_formation_energy_meV": [283, 134, 0, -121, -230], "mean_distance_from_Lu_to_its_7_nearest_O_Å": [2.22, 2.228, 2.237, 2.247, 2.256]}}, "uniaxial_stress_along_[1 0 0]": {"strain_%": [-1.0, 0.0, 1.0], "stress_GPa": [-2.48, 0.0, 2.59], "volume_change_per_unit_strain": 0.49, "band_gap_eV": [5.737, 5.718, 5.7], "charge_-1": {"change_in_formation_energy_meV": [68, 0, -69], "mean_distance_from_Lu_to_its_7_nearest_O_Å": [2.235, 2.237, 2.24]}}}, "run_times": ["HSE06 relaxation and search for lower states of the perfect supercell, in the DFT code (144 atoms): 42 s on one H200.", "HSE06 relaxation and search for lower states, in the DFT code (144 atoms): 39 s on one H200.", "HSE06 relaxations and searches for lower states under strain of the perfect supercell, in the DFT code, 2 runs (144 atoms): 76 to 92 s each on one H200.", "HSE06 relaxations and searches for lower states under strain of the perfect supercell, in the DFT code (144 atoms): 138 s on one H100.", "HSE06 relaxations and searches for lower states under strain, in the DFT code (144 atoms): 245 s on one H200.", "DD-r²SCAN relaxation and search for lower states of the perfect supercell, in the DFT code (144 atoms): 56 s on one H200.", "DD-r²SCAN relaxation and search for lower states, in the DFT code (144 atoms): 51 s on one H200.", "r²SCAN relaxation and search for lower states of the perfect supercell, in the DFT code (144 atoms): 178 s on 16 vCPUs (AMD EPYC).", "r²SCAN relaxation and search for lower states, in the DFT code (144 atoms): 197 s on 16 vCPUs (Intel Xeon)."]}